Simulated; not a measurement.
{"title": "Diffusion of Na through ordered Ti₂CN, as an interstitial", "series": ["Guests in ordered Ti₂CN, between the sites", "Na in conducting nitrides, between the sites"], "method": "Plane-wave PAW DFT in our DFT code, in a neutral periodic cell of the ideal crystal, of fixed size, at 0 K, with no zero-point energy or spin–orbit coupling. The learned potential PET-OMat-S 1.0 proposed starting structures, and gives none of the values. r²SCAN relaxed them with quicker settings: a 2×2×2 k-mesh, a smearing of 0.2 eV, coarser grids, larger cores for a host's late metals, and plane waves that fade out around 390 eV. r²SCAN's energies are single points at those structures, on a 6×6×6 mesh (interpolated from a coarser one) with that cutoff at 510 eV and a search for lower electronic and magnetic states, and are extrapolated from a smearing of 0.1 eV to none. PBEsol, RPBE and optB86b-vdW gave single points on the coarse mesh, with spin only where r²SCAN has moments and with those structures stretched to each one's own lattice, and take r²SCAN's correction for the mesh.", "search": "The potential found 19 forms and tried 85 paths between them. r²SCAN then made 18 relaxations, screened the saddles that could matter by single points, and made 3 climbing-image elastic bands, from bent starts. No saddle's vibrations were calculated. The search lets the guest push out a host atom that stays near, but adds no other defect to the ideal crystal. This is diffusion through the perfect lattice, while in a real film grain boundaries are often much faster.", "definitions": "The migration barrier is the highest saddle of the lowest path found on which the guest can travel without end, over the defect's lowest form. The highest saddle over the guest's own element is the solution energy plus the barrier. The guest comes from body-centred cubic Na. The host's formation energy takes its carbon from diamond. A relaxation volume is by how much the defect would swell the crystal at a fixed shape (which the bulk modulus also assumes), and directions are on the conventional cell's three axes.", "known_errors": "Interstitials' barriers in compounds haven't been checked against measurements. In tests, a final mesh 1.6 times as dense moved 9 barriers by 0.01 eV on average (0.4% of their size, and 0.03 eV at most), and 21 vacancies' formation energies by 0.03 eV on average (1.4% of their size, and 0.13 eV at most). Cells of twice the size moved 14 barriers by 0.09 eV on average (3.0% of their size, and 0.39 eV at most), and 12 vacancies' formation energies by 0.07 eV on average (2.3% of their size, and 0.29 eV at most). VASP in our DFT code's place moved 7 barriers by 0.01 eV on average (0.3% of their size, and 0.02 eV at most), and 4 vacancies' formation energies by 0.01 eV on average (0.3% of their size, and 0.02 eV at most). The search can miss a lower path or form. Of 53 routes that a test searched again, twice as hard and with other potentials, 4 ended with a saddle or a resting form over 0.1 eV lower, and 2 with one that much higher, by up to 23% of the barrier. ", "host": {"name": "ordered Ti₂CN", "structure": "rock salt with C and N in the γ-LiFeO₂ order, as a model of the random alloy", "space_group": "I4_1/amd (141)", "r²SCAN lattice constants, Å": [4.272, 4.272, 8.582], "r²SCAN bulk modulus, GPa": 280, "supercell": "128 sites, at least 12.08 Å from their images", "formation energy, eV per atom": {"r²SCAN": -1.54, "PBEsol": -1.47, "RPBE": -1.24, "optB86b-vdW": -1.49}, "r²SCAN mean Bader charges, e": {"Ti": 1.83, "C": -1.9, "N": -1.76}}, "values": {"migration barrier, eV": {"r²SCAN": 0.72, "PBEsol": 0.65, "RPBE": 0.63, "optB86b-vdW": 0.66}, "solution energy, eV": {"r²SCAN": 9.72, "PBEsol": 9.99, "RPBE": 9.66, "optB86b-vdW": 9.72}, "highest saddle over the guest's own element, eV": {"r²SCAN": 10.44, "PBEsol": 10.64, "RPBE": 10.29, "optB86b-vdW": 10.38}, "directions": "That barrier is for travel in all three dimensions.", "agreement": "r²SCAN, PBEsol, RPBE and optB86b-vdW put the migration barrier from 0.63 to 0.72 eV, a spread of 12% of r²SCAN's value."}, "rates": {"about": "Each is log₁₀ of a rate in s⁻¹, as ν exp(−E/kT) with that functional's energy. ν is 5.5 THz, the frequency in a sine-shaped well of the limiting hop's r²SCAN height, length and mass. That leaves out the entropy and the number of equivalent hops, which can add two or more decades, and an error of 0.1 eV is 0.75 decades at 400 °C.", "one interstitial's passages over the highest saddle": {"100 °C": {"r²SCAN": 3.0, "PBEsol": 4.0, "RPBE": 4.3, "optB86b-vdW": 3.8}, "400 °C": {"r²SCAN": 7.4, "PBEsol": 7.9, "RPBE": 8.0, "optB86b-vdW": 7.8}, "800 °C": {"r²SCAN": 9.4, "PBEsol": 9.7, "RPBE": 9.8, "optB86b-vdW": 9.6}}}, "the lowest form, in r²SCAN": {"form": "The guest lies off the sites, 1.65 Å from the nearest.", "guest's nearest atoms' distances, Å": {"N": [1.95, 1.95], "Ti": [2.09, 2.09, 2.34, 2.34], "C": [2.16, 2.16]}, "guest's Bader charge, e": 0.72, "guest's Bader volume, Å³": 4.9, "guest's moment, μB": 0.0, "relaxation volume, Å³": 19.0, "atoms around the guest (x y z from it, Å)": "N 1.27 -0.77 1.26; N -1.27 -0.77 -1.26; Ti -1.39 -0.77 1.35; Ti 1.39 -0.77 -1.35; C -1.11 1.49 1.10; C 1.11 1.49 -1.10; Ti 1.17 1.66 1.16; Ti -1.17 1.66 -1.16; Ti 1.08 -2.78 1.06; Ti -1.08 -2.78 -1.06; C 1.08 -2.79 -1.09; C -1.08 -2.79 1.08; Ti 1.09 -0.67 3.26"}, "the highest saddle, in r²SCAN": {"on a hop in which": "the guest moves 2.22 Å", "guest's nearest atoms' distances, Å": {"N": [1.84], "C": [2.0], "Ti": [2.05, 2.05]}, "guest's Bader charge, e": 0.74, "guest's Bader volume, Å³": 5.2, "guest's moment, μB": 0.0, "relaxation volume, Å³": 20.0, "atoms around the guest (x y z from it, Å)": "N 1.31 1.30 0.00; C -1.41 -1.42 0.00; Ti -1.73 1.10 0.00; Ti 1.10 -1.73 0.00; N 0.89 -1.25 -2.05; N -1.25 0.89 2.05; C 0.89 -1.26 2.06; C -1.26 0.89 -2.06; Ti 0.96 0.99 -2.20; Ti 0.99 0.96 2.20; Ti -1.29 -1.28 -2.09; Ti -1.28 -1.30 2.09; Ti 0.91 3.12 0.03; Ti 3.12 0.91 -0.03; C -1.28 3.07 0.00; C 3.07 -1.28 0.00"}, "path": {"about": "Energies here are r²SCAN's with the quicker settings, over form A, which is the lowest with the final ones. These hops can be repeated without end, and each round advances the guest by 2.15 Å along [0 0 1] on average.", "forms": {"A": {"energy, eV": 0.0, "form": "The guest lies off the sites, 1.65 Å from the nearest."}}, "hops": [{"from": "A", "to": "A", "in which": "the guest moves 2.22 Å", "top, eV": 0.72}]}, "run_times": ["r²SCAN relaxation of the perfect supercell, in our DFT code (128 atoms): 63 s on 16 vCPUs (AMD EPYC).", "r²SCAN single points at the full cutoff, on the fine mesh with a search for lower electronic states, and on the coarse mesh, in our DFT code (128 atoms): 909 s on 16 vCPUs (AMD EPYC).", "single points in PBEsol, RPBE, optB86b-vdW, in our DFT code (128 atoms): 143 s on 8 vCPUs (AMD EPYC).", "relaxations of a reference crystal or molecule in each functional, in our DFT code, 10 runs (2 to 8 atoms): 5 to 119 s each on 8 vCPUs (AMD EPYC).", "a search for forms and paths with the learned potential PET-OMat-S 1.0, which only proposes structures (129 atoms): 1,459 s on 8 vCPUs (AMD EPYC).", "a stretch of the search for the lowest path, which is many r²SCAN relaxations and elastic bands, in our DFT code (129 atoms): 103 s on one H100.", "r²SCAN single points at the full cutoff, on the fine mesh with a search for lower electronic states, and on the coarse mesh, in our DFT code, 3 runs (129 atoms): 39 to 46 s each on one H100.", "single points in PBEsol, RPBE, optB86b-vdW, in our DFT code (129 atoms): 27 s on one H100."]}